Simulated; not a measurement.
{"series": "Wet etching by HF with H₃PO₄, with 3 further water molecules: Si–NHSiH₃, with NH₂ or CH₃ on the centre", "what_changes": "the number of CH₃ groups on the centre", "about": "These values are gathered from the members' own records, and the series may have further members that aren't given here. A pair of members is compared in the methods that have both. The methods disagree on it if two put it in opposite orders, each by more than any stated margin, and it's otherwise too close to tell if one is within that margin. Signs are counted likewise. A percentage is null where the mean size is within the margin. Agreement between methods doesn't show that they're right.", "quantities": [{"quantity": "the free-energy barrier at 25 °C, in kJ/mol, as the largest rise from the separate reactants, their complex or an intermediate", "methods_and_checks": ["Each cluster is a free molecule, whose name gives the bond that breaks after a dash, or as atoms 1 and 2 of its SMILES, and one step's rate isn't a film's etch rate. The functionals' values are def2-TZVPD single points by PySCF 2.15.1, in SMD water unless another continuum is named, on B3LYP-D4's structures, which a learned potential proposed, and with B3LYP-D4's vibrations. Any CCSD(T) is Psi4 1.11's DLPNO, with MP2's correction to the basis limit and ωB97M-V's solvation. The separate reactants are the cluster alone, and the etchant with its waters, each at 1 mol/L but for water, which is pure. Every method's barrier is along the path whose top is the lowest found by ωB97M-V, though it may start from a minimum beside that path, and every method's highest free energy is on that same path, which needn't be the lowest by the other methods. These calculations missed their check against measurements. ωB97M-V's barriers are 13 kJ/mol (17%) off on average for molecules in water, and order 49 of 53 clearly different pairs rightly, but its differences are about as far off as the measured ones are large. Against films' etch rates it's 27 kJ/mol (30%) off for Si, Ge and their compounds, and 44 (54%) too low for metals' oxides. It orders only 24 of 35 clear pairs of films rightly, and wrongly makes nitride faster than silica in dilute HF, and Ge slower than Si in H₂O₂.", "The etchant's parts start together, and the cost of bringing them together from a dilute bath is left out."]}, {"quantity": "the path's highest free energy above the separate reactants at 25 °C, in kJ/mol", "methods_and_checks": ["Each cluster is a free molecule, whose name gives the bond that breaks after a dash, or as atoms 1 and 2 of its SMILES, and one step's rate isn't a film's etch rate. The functionals' values are def2-TZVPD single points by PySCF 2.15.1, in SMD water unless another continuum is named, on B3LYP-D4's structures, which a learned potential proposed, and with B3LYP-D4's vibrations. Any CCSD(T) is Psi4 1.11's DLPNO, with MP2's correction to the basis limit and ωB97M-V's solvation. The separate reactants are the cluster alone, and the etchant with its waters, each at 1 mol/L but for water, which is pure. Every method's barrier is along the path whose top is the lowest found by ωB97M-V, though it may start from a minimum beside that path, and every method's highest free energy is on that same path, which needn't be the lowest by the other methods. These calculations missed their check against measurements. ωB97M-V's barriers are 13 kJ/mol (17%) off on average for molecules in water, and order 49 of 53 clearly different pairs rightly, but its differences are about as far off as the measured ones are large. Against films' etch rates it's 27 kJ/mol (30%) off for Si, Ge and their compounds, and 44 (54%) too low for metals' oxides. It orders only 24 of 35 clear pairs of films rightly, and wrongly makes nitride faster than silica in dilute HF, and Ge slower than Si in H₂O₂.", "The etchant's parts start together, and the cost of bringing them together from a dilute bath is left out."], "members": [{"member": "Si(NH₂)₃–NHSiH₃", "ωB97M-V": 5.8, "PBE0-D3(BJ)": 3.6, "r²SCAN-D4": -1.4, "LC-ωPBE-D3(BJ)": 2.2, "ωB97M-V in C-PCM": 26.4}, {"member": "Si(CH₃)(NH₂)₂–NHSiH₃", "ωB97M-V": -9.1, "PBE0-D3(BJ)": -9.9, "r²SCAN-D4": -14.1, "LC-ωPBE-D3(BJ)": -14.6, "ωB97M-V in C-PCM": 18.5}, {"member": "Si(CH₃)₂(NH₂)–NHSiH₃", "ωB97M-V": 3.8, "PBE0-D3(BJ)": 4.0, "r²SCAN-D4": -1.4, "LC-ωPBE-D3(BJ)": 0.8, "ωB97M-V in C-PCM": 17.3}, {"member": "Si(CH₃)₃–NHSiH₃", "ωB97M-V": 34.0, "PBE0-D3(BJ)": 36.3, "r²SCAN-D4": 32.6, "LC-ωPBE-D3(BJ)": 32.6, "ωB97M-V in C-PCM": 51.4}], "agreement": {"margin": 4.0, "all methods": {"on_each_member's_sign": {"agree": 1, "disagree": 1, "too_close_to_tell": 2}, "on_each_pair's_order": {"agree": 4, "disagree": 0, "too_close_to_tell": 2}}, "PBE0-D3(BJ) against ωB97M-V": {"on_each_member's_sign": {"agree": 2, "disagree": 0, "too_close_to_tell": 2}, "on_each_pair's_order": {"agree": 5, "disagree": 0, "too_close_to_tell": 1}, "mean_difference": -0.125, "mean_absolute_difference_as_percent_of_the_mean_size": 10.4, "mean_absolute_difference_in_changes_between_members_as_percent_of_their_mean_size": 11.0}, "r²SCAN-D4 against ωB97M-V": {"on_each_member's_sign": {"agree": 2, "disagree": 0, "too_close_to_tell": 2}, "on_each_pair's_order": {"agree": 5, "disagree": 0, "too_close_to_tell": 1}, "mean_difference": -4.7, "mean_absolute_difference_as_percent_of_the_mean_size": 35.7, "mean_absolute_difference_in_changes_between_members_as_percent_of_their_mean_size": 13.4}, "LC-ωPBE-D3(BJ) against ωB97M-V": {"on_each_member's_sign": {"agree": 2, "disagree": 0, "too_close_to_tell": 2}, "on_each_pair's_order": {"agree": 5, "disagree": 0, "too_close_to_tell": 1}, "mean_difference": -3.37, "mean_absolute_difference_as_percent_of_the_mean_size": 25.6, "mean_absolute_difference_in_changes_between_members_as_percent_of_their_mean_size": 9.8}, "ωB97M-V in C-PCM against ωB97M-V": {"on_each_member's_sign": {"agree": 2, "disagree": 1, "too_close_to_tell": 1}, "on_each_pair's_order": {"agree": 4, "disagree": 0, "too_close_to_tell": 2}, "mean_difference": 19.8, "mean_absolute_difference_as_percent_of_the_mean_size": 150.1, "mean_absolute_difference_in_changes_between_members_as_percent_of_their_mean_size": 34.7}}}]}